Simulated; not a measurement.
{"formula": "La2AgIn3", "space_group": "Cm", "property": "Bader charges", "method": {"name": "r²SCAN, with Bader's analysis of the density", "program": "our DFT code", "known_error": "In our tests on over 100 crystals, our DFT code's and VASP's mean charges of an element differed by 0.01 e in the median, and by about 0.3 e at most, in perchlorates, where our DFT code's match a calculation with all the electrons."}, "notes": ["Sites are numbered by element in the order of the structure's list, and are given only where an element's atoms differ by 0.05 e or more.", "A Bader charge is not an oxidation state: in a salt it's usually smaller, and in an alloy it also counts how the atoms share the space.", "Our own script averages the atoms' charges, and gives any maximum of the density on a bond between two like atoms of a non-metal or metalloid to those atoms.", "Electrons between the atoms, as in an electride, count as an atom's unless the density has a maximum there."], "caution": "The crystal's structure or ground state is in some doubt; see the notes after the results.", "structure": {"cell": {"a": 11.465, "b": 4.96, "c": 7.9, "beta": 132.88}, "sites": [["La", "2a", 0, 0, 0], ["La", "2a", 0.0644, 0, 0.5686], ["Ag", "2a", 0.3602, 0, 0.5561], ["In", "2a", 0.3687, 0, 0.174], ["In", "2a", 0.6844, 0, 0.9737], ["In", "2a", 0.7004, 0, 0.4032]], "relaxed_in": "r²SCAN", "starting_structure": "a guess, made by putting other elements into another crystal's structure, and relaxing or resizing it with learned potentials"}, "values": {"mean_charges_e": {"La": 1.37, "Ag": -0.82, "In": -0.64}, "charges_of_unlike_sites_e": {"In1": -0.7, "In2": -0.66, "In3": -0.55}, "mean_basin_volumes_Å3": {"La": 25.5, "Ag": 26.2, "In": 29.1}}, "ground_state": {"method": "r²SCAN", "program": "our DFT code", "energy_above_hull_meV_per_atom": 19, "magnetic_order": "ferromagnetic", "kind_of_order_is_decided_in_this_method": false}, "notes_on_the_results": {"notes": ["The remaining notes are on the crystal's structure and ground state.", "The crystal lies 19 meV per atom above another structure of this formula, one from our own calculations in space group P3m1.", "The magnetic order is undecided, since the lowest states are too close to rank with confidence. DFT often gives a metal weak moments that the real one lacks, so this one's may not be real."]}, "run_times": {"this_property": ["Our DFT code, r²SCAN single point with Bader charges (6 atoms, 560 k-points, spin-polarised): 55 s on 16 vCPUs (AMD EPYC)."]}}